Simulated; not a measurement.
{"series": "Wet etching by F⁻, with 1 further water molecule: Ge(GeH₃)–GeH₃, with H or OH on the centre", "what_changes": "the number of OH groups on the centre", "about": "These values are gathered from the members' own records, and the series may have further members that aren't given here. A pair of members is compared in the methods that have both. The methods disagree on it if two put it in opposite orders, each by more than any stated margin, and it's otherwise too close to tell if one is within that margin. Signs are counted likewise. A percentage is null where the mean size is within the margin. Agreement between methods doesn't show that they're right.", "quantities": [{"quantity": "the free-energy barrier at 25 °C, in kJ/mol, as the largest rise from the separate reactants, their complex or an intermediate", "methods_and_checks": ["Each cluster is a free molecule, whose name gives the bond that breaks after a dash, or as atoms 1 and 2 of its SMILES, and one step's rate isn't a film's etch rate. The functionals' values are def2-TZVPD single points by PySCF 2.15.1, in SMD water unless another continuum is named, on B3LYP-D4's structures, which a learned potential proposed, and with B3LYP-D4's vibrations. Any CCSD(T) is Psi4 1.11's DLPNO, with MP2's correction to the basis limit and ωB97M-V's solvation. The separate reactants are the cluster alone, and the etchant with its waters, each at 1 mol/L but for water, which is pure. Every method's barrier is along the path whose top is the lowest found by ωB97M-V, though it may start from a minimum beside that path, and every method's highest free energy is on that same path, which needn't be the lowest by the other methods. These calculations missed their check against measurements. ωB97M-V's barriers are 13 kJ/mol (17%) off on average for molecules in water, and order 49 of 53 clearly different pairs rightly, but its differences are about as far off as the measured ones are large. Against films' etch rates it's 27 kJ/mol (30%) off for Si, Ge and their compounds, and 44 (54%) too low for metals' oxides. It orders only 24 of 35 clear pairs of films rightly, and wrongly makes nitride faster than silica in dilute HF, and Ge slower than Si in H₂O₂.", "The continuum alone hydrates a small ion too weakly, so with few waters the separate reactants lie too high, by tens of kJ/mol where there are none, and the levels above them are too low. The barrier can still be much higher, with so little water to carry a proton or hydrate the group that leaves."], "members": [{"member": "GeH₂(GeH₃)–GeH₃", "note": "Direct.", "ωB97M-V": 123.1, "PBE0-D3(BJ)": 127.1, "r²SCAN-D4": 109.6, "LC-ωPBE-D3(BJ)": 138.0, "ωB97M-V in C-PCM": 112.3}, {"member": "Ge(GeH₃)(OH)₂–GeH₃", "note": "Associative.", "ωB97M-V": 81.2, "PBE0-D3(BJ)": 82.5, "r²SCAN-D4": 71.3, "LC-ωPBE-D3(BJ)": 93.1, "ωB97M-V in C-PCM": 78.5}], "agreement": {"margin": 4.0, "all methods": {"on_each_member's_sign": {"agree": 2, "disagree": 0}, "on_each_pair's_order": {"agree": 1, "disagree": 0}}, "PBE0-D3(BJ) against ωB97M-V": {"on_each_member's_sign": {"agree": 2, "disagree": 0}, "on_each_pair's_order": {"agree": 1, "disagree": 0}, "mean_difference": 2.65, "mean_absolute_difference_as_percent_of_the_mean_size": 2.6, "mean_absolute_difference_in_changes_between_members_as_percent_of_their_mean_size": 6.4}, "r²SCAN-D4 against ωB97M-V": {"on_each_member's_sign": {"agree": 2, "disagree": 0}, "on_each_pair's_order": {"agree": 1, "disagree": 0}, "mean_difference": -11.7, "mean_absolute_difference_as_percent_of_the_mean_size": 11.5, "mean_absolute_difference_in_changes_between_members_as_percent_of_their_mean_size": 8.6}, "LC-ωPBE-D3(BJ) against ωB97M-V": {"on_each_member's_sign": {"agree": 2, "disagree": 0}, "on_each_pair's_order": {"agree": 1, "disagree": 0}, "mean_difference": 13.4, "mean_absolute_difference_as_percent_of_the_mean_size": 13.1, "mean_absolute_difference_in_changes_between_members_as_percent_of_their_mean_size": 7.2}, "ωB97M-V in C-PCM against ωB97M-V": {"on_each_member's_sign": {"agree": 2, "disagree": 0}, "on_each_pair's_order": {"agree": 1, "disagree": 0}, "mean_difference": -6.75, "mean_absolute_difference_as_percent_of_the_mean_size": 6.6, "mean_absolute_difference_in_changes_between_members_as_percent_of_their_mean_size": 19.3}}}, {"quantity": "the path's highest free energy above the separate reactants at 25 °C, in kJ/mol", "methods_and_checks": ["Each cluster is a free molecule, whose name gives the bond that breaks after a dash, or as atoms 1 and 2 of its SMILES, and one step's rate isn't a film's etch rate. The functionals' values are def2-TZVPD single points by PySCF 2.15.1, in SMD water unless another continuum is named, on B3LYP-D4's structures, which a learned potential proposed, and with B3LYP-D4's vibrations. Any CCSD(T) is Psi4 1.11's DLPNO, with MP2's correction to the basis limit and ωB97M-V's solvation. The separate reactants are the cluster alone, and the etchant with its waters, each at 1 mol/L but for water, which is pure. Every method's barrier is along the path whose top is the lowest found by ωB97M-V, though it may start from a minimum beside that path, and every method's highest free energy is on that same path, which needn't be the lowest by the other methods. These calculations missed their check against measurements. ωB97M-V's barriers are 13 kJ/mol (17%) off on average for molecules in water, and order 49 of 53 clearly different pairs rightly, but its differences are about as far off as the measured ones are large. Against films' etch rates it's 27 kJ/mol (30%) off for Si, Ge and their compounds, and 44 (54%) too low for metals' oxides. It orders only 24 of 35 clear pairs of films rightly, and wrongly makes nitride faster than silica in dilute HF, and Ge slower than Si in H₂O₂.", "The continuum alone hydrates a small ion too weakly, so with few waters the separate reactants lie too high, by tens of kJ/mol where there are none, and the levels above them are too low. The barrier can still be much higher, with so little water to carry a proton or hydrate the group that leaves."], "members": [{"member": "GeH₂(GeH₃)–GeH₃", "ωB97M-V": 123.1, "PBE0-D3(BJ)": 127.1, "r²SCAN-D4": 109.6, "LC-ωPBE-D3(BJ)": 138.0, "ωB97M-V in C-PCM": 112.3}, {"member": "Ge(GeH₃)(OH)₂–GeH₃", "ωB97M-V": 79.9, "PBE0-D3(BJ)": 77.9, "r²SCAN-D4": 60.8, "LC-ωPBE-D3(BJ)": 93.1, "ωB97M-V in C-PCM": 70.6}], "agreement": {"margin": 4.0, "all methods": {"on_each_member's_sign": {"agree": 2, "disagree": 0}, "on_each_pair's_order": {"agree": 1, "disagree": 0}}, "PBE0-D3(BJ) against ωB97M-V": {"on_each_member's_sign": {"agree": 2, "disagree": 0}, "on_each_pair's_order": {"agree": 1, "disagree": 0}, "mean_difference": 1.0, "mean_absolute_difference_as_percent_of_the_mean_size": 3.0, "mean_absolute_difference_in_changes_between_members_as_percent_of_their_mean_size": 13.9}, "r²SCAN-D4 against ωB97M-V": {"on_each_member's_sign": {"agree": 2, "disagree": 0}, "on_each_pair's_order": {"agree": 1, "disagree": 0}, "mean_difference": -16.3, "mean_absolute_difference_as_percent_of_the_mean_size": 16.1, "mean_absolute_difference_in_changes_between_members_as_percent_of_their_mean_size": 13.0}, "LC-ωPBE-D3(BJ) against ωB97M-V": {"on_each_member's_sign": {"agree": 2, "disagree": 0}, "on_each_pair's_order": {"agree": 1, "disagree": 0}, "mean_difference": 14.0, "mean_absolute_difference_as_percent_of_the_mean_size": 13.8, "mean_absolute_difference_in_changes_between_members_as_percent_of_their_mean_size": 3.9}, "ωB97M-V in C-PCM against ωB97M-V": {"on_each_member's_sign": {"agree": 2, "disagree": 0}, "on_each_pair's_order": {"agree": 1, "disagree": 0}, "mean_difference": -10.1, "mean_absolute_difference_as_percent_of_the_mean_size": 9.9, "mean_absolute_difference_in_changes_between_members_as_percent_of_their_mean_size": 3.5}}}]}